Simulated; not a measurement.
{"series": "Adsorption of compounds of Al on β-Si₃N₄(0001) with 6.0 Si–H and 6.0 NH per nm², beyond DFT", "what_changes": "the ligands", "about": "These values are gathered from the members' own records, and the series may have further members that aren't given here. A pair of members is compared in the methods that have both. The methods disagree on it if two put it in opposite orders, each by more than any stated margin, and it's otherwise too close to tell if one is within that margin. Signs are counted likewise. A percentage is null where the mean size is within the margin. Agreement between methods doesn't show that they're right.", "quantities": [{"quantity": "adsorption energy, in eV", "methods_and_checks": ["Plane-wave PAW DFT, with one adsorbate in a periodic slab's cell. A learned potential proposed the poses, r²SCAN+rVV10 relaxed the best, and the other functionals took its lowest structure, which they relaxed again on metals and left as it was elsewhere, so another form may be lower in them. Each value is for the lowest structure found in which the adsorbate stays whole, counted from the clean slab and the free adsorbate, and is negative for binding. A member that reacted in every start, or in effect in its lowest structure, is missing. Reactions weren't searched for and no barrier was calculated, so a member with no remark on a lower product may be only metastable too. Members can also differ in their cell, as each one's coverage shows, and unlike surfaces in their slab's thickness and in how fully they're ended. The methods beyond DFT are single points on r²SCAN+rVV10's structures. The RPA takes the whole slab and PBEsol's orbitals, and rSE adds renormalised single excitations. A CCSD(T)-corrected value is RPA+rSE's on the slab, or failing that r²SCAN+rVV10's, plus CCSD(T)'s difference from it on a capped cluster."], "members": [{"member": "AlCl3", "note": "0.7 per nm²; Al bonded to the surface's N at 2.03 Å, hydrogen-bonded; counted from the monomer, though its vapour can be largely dimers; in r²SCAN+rVV10 its class is unchecked against measurements; in CCSD(T) its class is unchecked against measurements", "CCSD(T)-corrected": -1.53, "RPA+rSE": -1.58, "RPA": -1.39, "r²SCAN+rVV10": -1.58, "rev-vdW-DF2": -1.46, "RPBE-D3": -1.51, "HSE06-D3": -1.78, "ωB97M-V": -1.66}, {"member": "AlMe2Cl", "note": "0.7 per nm²; Al bonded to the surface's N at 2.13 Å, hydrogen-bonded; counted from the monomer, though its vapour can be largely dimers; in r²SCAN+rVV10 its class is unchecked against measurements; in CCSD(T) its class is unchecked against measurements", "CCSD(T)-corrected": -1.08, "RPA+rSE": -1.14, "RPA": -0.94, "r²SCAN+rVV10": -1.14, "rev-vdW-DF2": -1.02, "RPBE-D3": -1.06, "HSE06-D3": -1.28, "ωB97M-V": -1.21}, {"member": "AlMe3", "note": "0.7 per nm²; Al bonded to the surface's N at 2.19 Å; counted from the monomer, though its vapour can be largely dimers; in r²SCAN+rVV10 its class is unchecked against measurements; in CCSD(T) its class is unchecked against measurements", "CCSD(T)-corrected": -0.92, "RPA+rSE": -0.99, "RPA": -0.78, "r²SCAN+rVV10": -0.99, "rev-vdW-DF2": -0.87, "RPBE-D3": -0.9, "HSE06-D3": -1.1, "ωB97M-V": -1.06}], "agreement": {"margin": 0.05, "all methods": {"on_each_member's_sign": {"agree": 3, "disagree": 0}, "on_each_pair's_order": {"agree": 3, "disagree": 0}}, "RPA+rSE against CCSD(T)-corrected": {"on_each_member's_sign": {"agree": 3, "disagree": 0}, "on_each_pair's_order": {"agree": 3, "disagree": 0}, "mean_difference": -0.06, "mean_absolute_difference_as_percent_of_the_mean_size": 5.1, "mean_absolute_difference_in_changes_between_members_as_percent_of_their_mean_size": 3.3}, "RPA against CCSD(T)-corrected": {"on_each_member's_sign": {"agree": 3, "disagree": 0}, "on_each_pair's_order": {"agree": 3, "disagree": 0}, "mean_difference": 0.14, "mean_absolute_difference_as_percent_of_the_mean_size": 11.9, "mean_absolute_difference_in_changes_between_members_as_percent_of_their_mean_size": 0.0}, "r²SCAN+rVV10 against CCSD(T)-corrected": {"on_each_member's_sign": {"agree": 3, "disagree": 0}, "on_each_pair's_order": {"agree": 3, "disagree": 0}, "mean_difference": -0.06, "mean_absolute_difference_as_percent_of_the_mean_size": 5.1, "mean_absolute_difference_in_changes_between_members_as_percent_of_their_mean_size": 3.3}, "rev-vdW-DF2 against CCSD(T)-corrected": {"on_each_member's_sign": {"agree": 3, "disagree": 0}, "on_each_pair's_order": {"agree": 3, "disagree": 0}, "mean_difference": 0.06, "mean_absolute_difference_as_percent_of_the_mean_size": 5.1, "mean_absolute_difference_in_changes_between_members_as_percent_of_their_mean_size": 3.3}, "RPBE-D3 against CCSD(T)-corrected": {"on_each_member's_sign": {"agree": 3, "disagree": 0}, "on_each_pair's_order": {"agree": 3, "disagree": 0}, "mean_difference": 0.02, "mean_absolute_difference_as_percent_of_the_mean_size": 1.7, "mean_absolute_difference_in_changes_between_members_as_percent_of_their_mean_size": 0.0}, "HSE06-D3 against CCSD(T)-corrected": {"on_each_member's_sign": {"agree": 3, "disagree": 0}, "on_each_pair's_order": {"agree": 3, "disagree": 0}, "mean_difference": -0.21, "mean_absolute_difference_as_percent_of_the_mean_size": 17.8, "mean_absolute_difference_in_changes_between_members_as_percent_of_their_mean_size": 11.5}, "ωB97M-V against CCSD(T)-corrected": {"on_each_member's_sign": {"agree": 3, "disagree": 0}, "on_each_pair's_order": {"agree": 3, "disagree": 0}, "mean_difference": -0.133, "mean_absolute_difference_as_percent_of_the_mean_size": 11.3, "mean_absolute_difference_in_changes_between_members_as_percent_of_their_mean_size": 1.6}}}]}